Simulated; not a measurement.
{"reaction": "SiH3N(CH3)2 + Al(C2H5)3 → SiH3CH2CH3 + Al(N(CH3)2)(C2H5)2", "what": "Exchange of ligands in the gas: N(CH3)2 on Si changes places with C2H5 on the Al of Al(C2H5)3.", "about": "One reaction of two uncharged molecules in the gas. The first is a precursor for atomic layer or chemical vapour deposition, a fragment of one or the product of its earlier exchanges, and the other a co-reactant, etchant, by-product or radical that it may meet. Such reactions run where doses overlap, and are only analogues of those on a surface. The reaction was listed by rule, so the same pair may react faster in another way, and its molecules may never have been made. Each is taken as a monomer, though some, such as BH3 and many of Al's, dimerise. Formulas show which atoms are joined, and no multiple bonds.", "method": {"program": "PySCF 2.15.1, in Gaussian basis sets with density fitting. Elements beyond Kr have scalar-relativistic core potentials, and lighter ones no relativity.", "search": "The learned potential OrbMol-v2 searched each molecule's shapes, conformers and spins. It sought the path from random guesses with the bonds half made, and by drawing the free molecules together, and followed each saddle down on both sides. Isomers of one complex are taken to interconvert freely.", "structures": "The lowest few forms of each molecule and the lowest path's saddles were relaxed in ωB97X-D3(BJ), in def2-TZVP with def2-SVP on C and H. So were that path's intermediates, and the reactants' complex and the deepest one where the potential binds them by over 34 kJ/mol, in one whole spin. That functional also gave the harmonic vibrations (by finite differences), the dipoles, the Mayer bond orders and the Hirshfeld charges, whose free atoms are spherical, spin-restricted Hartree–Fock ones.", "energies": "Single points on those structures in def2-TZVPD, with no counterpoise correction. ωB97M-V is the main method, and each molecule has the spin that is lowest in it. Open shells are unrestricted, and so is a singlet saddle, pair's complex or molecule with a partly filled d shell, where ωB97X-D3(BJ) finds that lower. Those states were tested for stability only in that functional, from which the others start. The d⁰ molecules of Cr, Ru and Os were tested too, unless a doubt says otherwise, but are taken as open shells only where all four functionals prefer that by 8 kJ/mol or more, since exact exchange favours it. Other singlet molecules are restricted and untested. r²SCAN has no exact exchange, and usually puts barriers too low. Spin–orbit coupling is left out, but for the levels of free O, OH and halogen atoms, which are from separate first-order PBE0 runs in our DFT code.", "CCSD(T)": "On restricted Hartree–Fock orbitals with a frozen core, in def2-TZVPP, plus MP2's change on going to def2-QZVPP. It isn't extrapolated to a complete basis. Transition metals' outer s and p shells, and the d shells of Ga to Br and In to I, are correlated in these valence bases with no counterpoise correction, which overbinds their saddles and complexes (by up to 26 kJ/mol, or 39%, in a few tests in MP2).", "thermal_terms": "Ideal gases at 1 bar, of rigid rotors with unscaled harmonic vibrations, each in one conformer. The entropy of modes under about 100 cm⁻¹ is damped by Grimme's formula. All the methods share these terms.", "rates": "Transition-state theory from the free reactants over each saddle, with Eckart's tunnelling. That is in series with their meeting, as hard spheres 5 Å across, and with the products' parting, by detailed balance with such a meeting (or for a single product, with its falling apart at kT/h). They're forward rates, in the limit of high pressure, with any complex in a steady state. An error of 10 kJ/mol changes one eightfold at 300 °C. The shared entropies' error can be tenfold too, and isn't in the spread."}, "known_errors": ["Against measurements on small molecules, ωB97M-V missed three of our five marks. Its reaction enthalpies are off by 7 kJ/mol on average (8%) in 27 cases with no transition metal, which passed, and by 20 (24%) in 14 with one, which missed. Its 16 rates of abstraction are off threefold on average, which passed. Its 12 other rates are off twentyfold, and their changes between like cases by 106%, which missed. The worst are its only two of transition metals: Ti(NMe2)4 with NH3 is ten million times too slow, for no known reason, and Fe(CO)4 with H2, which changes spin, 20,000 times too fast. Its 20 activation energies are off by 7 kJ/mol (42%), which missed. In that order CCSD(T), which lacks that Ti case, is off by 6%, 16%, elevenfold, eightfold and 21%. Four more cases have no calculated rate. Nearly all the rates are of silanes and germanes, and none is of Mo, W, Ru, Rh or Ir, nor of an exchange between centres, a silylation, an addition to an oxo or a transfer of O.", "In 47 random cases with a rate, most of them small, a separate search from other random starts gave one over ten times higher in 1 (2%), by 300,000 times, and over ten times lower in 2.", "DFT refines only the potential's lowest saddle for a stage, unless that fails. "], "molecules": {"SiH3N(CH3)2": {"spin": "singlet", "reacting_bonds": ["Si–N 1.72 Å, order 1.11"], "charges_e": ["Si +0.34"], "dipole_D": 1.06, "symmetry_number": 1}, "Al(C2H5)3": {"spin": "singlet", "reacting_bonds": ["Al–C 1.96 Å, order 1.03"], "charges_e": ["Al +0.57"], "dipole_D": 0.0, "symmetry_number": 3}, "SiH3CH2CH3": {"spin": "singlet", "reacting_bonds": ["Si–C 1.87 Å, order 1.06"], "charges_e": ["Si +0.30"], "dipole_D": 0.87, "symmetry_number": 1}, "Al(N(CH3)2)(C2H5)2": {"spin": "singlet", "reacting_bonds": ["Al–N 1.78 Å, order 1.15"], "charges_e": ["Al +0.55"], "dipole_D": 0.29, "symmetry_number": 1}}, "reaction_enthalpy_at_298_K_kJ_mol": {"ωB97M-V": -52.0, "PW6B95-D3(BJ)": -53.4, "PBE0-D3(BJ)": -52.8, "r²SCAN-D4": -55.6, "CCSD(T)": -54.8, "range": "3.6 kJ/mol, 7% of their mean size", "signs": "agree"}, "of_which_zero_point_kJ_mol": 4.0, "reaction_entropy_at_298_K_J_mol_K": -3.8, "ωB97M-V_reaction_free_energy_at_1_bar_kJ_mol": {"100 °C": -51.0, "200 °C": -51.2, "300 °C": -51.4, "400 °C": -51.7}, "paths": [{"whole_spin": "singlet", "tries": 208, "path": "The lowest found. A lower one may exist.", "stages": [{"saddle_between": "the reactants' complex and the products' complex, by descents on the potential, whose saddle is like this one", "imaginary_mode_cm-1": "260i", "enthalpy_over_the_free_reactants_at_298_K_kJ_mol": {"ωB97M-V": -0.8, "PW6B95-D3(BJ)": -6.0, "PBE0-D3(BJ)": -6.8, "r²SCAN-D4": -4.8, "range": "6.0 kJ/mol, of values near zero", "signs": "too near zero to tell"}, "of_which_zero_point_kJ_mol": 14.2, "entropy_at_298_K_J_mol_K": -222.8, "parting": ["Si–N 1.97 Å, order 0.61", "Al–C 2.20 Å, order 0.45"], "forming": ["Si–C 2.13 Å, order 0.67", "Al–N 1.90 Å, order 0.66"], "other_bonds_between_the_two": ["Si–Al 2.77 Å, order 0.18"], "charge_on_the_first_reactants_atoms_e": -0.03, "structure_Å": "C 0.00 0.00 0.00; H 1.10 -0.02 0.06; H -0.41 -0.04 1.02; H -0.34 -0.90 -0.55; N -0.46 1.21 -0.68; C 0.17 1.33 -2.00; H -0.04 0.43 -2.60; H -0.22 2.20 -2.54; H 1.27 1.45 -1.90; Si -2.42 1.18 -0.91; H -2.73 0.72 0.47; H -2.15 -0.02 -1.80; H -3.76 1.47 -1.53; Al -0.55 2.85 0.27; C -2.45 3.31 -0.74; H -3.45 3.26 -0.30; H -2.00 4.10 -0.08; C -2.49 3.92 -2.14; H -3.05 4.88 -2.16; H -2.99 3.24 -2.85; H -1.48 4.13 -2.52; C 0.73 4.20 -0.36; H 0.72 4.30 -1.46; H 1.75 3.85 -0.11; C 0.49 5.58 0.29; H 0.54 5.53 1.39; H 1.23 6.34 -0.03; H -0.51 5.98 0.03; C -0.92 2.66 2.19; H -1.25 1.64 2.44; H 0.04 2.80 2.73; C -1.95 3.67 2.73; H -2.08 3.61 3.82; H -1.67 4.71 2.50; H -2.94 3.50 2.28"}], "lowest_complexes_found": [{"what": "the reactants' complex", "enthalpy_over_the_free_reactants_at_298_K_kJ_mol": {"ωB97M-V": -95.8, "PW6B95-D3(BJ)": -93.1, "PBE0-D3(BJ)": -90.8, "r²SCAN-D4": -91.3, "range": "5.0 kJ/mol, 5% of their mean size", "signs": "agree"}, "entropy_at_298_K_J_mol_K": -205.5, "parting": ["Si–N 1.78 Å, order 0.89", "Al–C 1.99 Å, order 1.01"], "forming": ["Si–C 3.33 Å, order 0.03", "Al–N 2.08 Å, order 0.44"], "charge_on_the_first_reactants_atoms_e": 0.3}]}], "rates": {"°C": [100, 200, 300, 400], "log10_rate_constant_cm3_per_molecule_and_s": {"ωB97M-V": [-17.9, -17.6, -17.4, -17.2], "PW6B95-D3(BJ)": [-17.1, -17.1, -16.9, -16.8], "PBE0-D3(BJ)": [-17.0, -17.0, -16.9, -16.8], "r²SCAN-D4": [-17.3, -17.2, -17.1, -16.9], "range": [0.9, 0.6, 0.5, 0.4]}, "ωB97M-V_log10_chance_per_collision": [-8.4, -8.2, -8.0, -7.9], "ωB97M-V_limited_at_300_°C_by": "a saddle", "ωB97M-V_tunnelling_factor_at_the_highest_saddle": [1.0, 1.0, 1.0, 1.0]}, "doubts": ["Some of these results are doubtful; see the notes after them."], "notes_on_the_results": {"doubts": ["Its highest saddle lies below the free reactants in electronic energy, where transition-state theory overstates the rate. No barrier was sought on the way into the complex before it."]}, "run_times": ["search over shapes, conformers and spins, with the learned potential OrbMol-v2, 4 runs (11 to 24 atoms): 15 to 120 s each on 4 vCPUs (AMD EPYC).", "ωB97X-D3(BJ) relaxations and vibrations, and single points in four functionals, in PySCF, 2 runs (11 to 13 atoms): 109 to 245 s each on 4 vCPUs (AMD EPYC).", "ωB97X-D3(BJ) relaxations and vibrations, and single points in four functionals, in PySCF, 2 runs (22 to 24 atoms): 856 to 1,207 s each on 8 vCPUs (AMD EPYC, Intel Xeon).", "search for a reaction's path, with the learned potential OrbMol-v2, 2 runs (35 atoms): 1,094 to 2,216 s each on 16 vCPUs (AMD EPYC, Intel Xeon).", "ωB97X-D3(BJ) saddle search and vibrations, and single points in four functionals, in PySCF (35 atoms): 4,314 s on 16 vCPUs (AMD EPYC).", "ωB97X-D3(BJ) relaxation of a complex, its vibrations, and single points in four functionals, in PySCF (35 atoms): 3,254 s on 16 vCPUs (AMD EPYC).", "CCSD(T) in a triple-zeta basis, and MP2 in that and a quadruple-zeta one, in PySCF, 2 runs (11 to 13 atoms): 120 to 349 s each on 8 vCPUs (AMD EPYC).", "CCSD(T) in a triple-zeta basis, and MP2 in that and a quadruple-zeta one, in PySCF, 2 runs (22 to 24 atoms): 1,993 to 3,343 s each on 32 vCPUs (AMD EPYC)."]}